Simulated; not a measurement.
{"formula": "Cu3SnO4", "space_group": "I-42m", "property": "plasma frequency and Fermi velocity", "method": {"name": "r²SCAN+U (U = 3 eV on Cu)", "program": "The DFT code and BoltzTraP2 26.3.1", "known_error": "In our tests on 28 metals, its plasma frequencies missed the measured ones by 13% in the median and were mostly too high, most of all in the magnets Fe and FeSn, at 1.7 and 2.6 times the measured."}, "notes": ["BoltzTraP2 interpolated the bands from 452 irreducible k-points. The sums over the Fermi surface are at 300 K, without spin–orbit coupling. The plasma frequency is Drude's, unscreened. All electrons are taken to have one mean free path λ, which isn't calculated. Correlations that make electrons heavier are left out.", "These figures depend on the U, and this method can leave a real Mott insulator metallic.", "These are the figures of the magnetic order that is given, and can change much with that order.", "The remaining notes are on the crystal's structure and ground state.", "r²SCAN+U can choose the wrong magnetic order, or give one to a crystal that really has none."], "caution": "Some of these results are doubtful; see the notes after them.", "structure": {"cell": {"a": 4.77, "c": 8.992}, "sites": [["Cu", "2a", 0, 0, 0], ["Cu", "4d", 0, 0.5, 0.25], ["Sn", "2b", 0, 0, 0.5], ["O", "8i", 0.2522, 0.2522, 0.1164]], "relaxed_in": "r²SCAN+U (U = 3 eV on Cu)", "starting_structure": "a guess, made by putting other elements into a known structure and scaling its cell"}, "values": {"plasma_frequency_eV": 0.78, "rms_fermi_velocity_1e5_m_per_s": 1.31, "resistivity_times_mean_free_path_1e-16_ohm_m2": 130, "lowest_plasma_frequency_eV": 0.62, "highest_plasma_frequency_eV": 0.84, "resistivity_times_mean_free_path_along_best_axis_1e-16_ohm_m2": 109, "resistivity_times_mean_free_path_along_worst_axis_1e-16_ohm_m2": 216, "spin_polarisation_of_current_percent": -15}, "ground_state": {"method": "r²SCAN+U", "program": "dft", "energy_above_hull_meV_per_atom": 272, "magnetic_order": "ferromagnetic", "kind_of_order_is_decided_in_this_method": false}, "notes_on_the_results": {"notes": ["The plasma frequency is 0.84 eV in the ab plane and 0.62 along c, with a root mean square of 0.78.", "The resistivity times λ is 109 × 10⁻¹⁶ Ω m² in the ab plane and 216 along c, with a harmonic mean of 130.", "The mean plasma frequency is 0.50 eV for the majority spin and 0.59 eV for the minority spin, which add in squares. In these sums the two spins have 0.01 and 0.16 states per eV and atom, with root-mean-square velocities of 4.11 and 1.02 × 10⁵ m/s. With one relaxation time, the current's spin polarisation is 15%, in favour of the minority spin.", "In this method it has few carriers, whose number rests on a slight overlap of the bands, so these figures are only rough.", "The remaining notes are on the crystal's structure and ground state.", "The magnetic order is undecided, since the lowest states are too close to rank with confidence.", "The crystal comes out as a metal with its U, which suits insulators: a U favours moments, and an order of charges or orbitals that would open a gap can be missed."]}, "run_times": {"this_property": ["r²SCAN+U single point with band energies, 5 runs (8 atoms, 1,024 k-points, spin-polarised): from 15 s (bands at 84 k-points) to 33 s (bands at 452 k-points) on 16 vCPUs (AMD EPYC), summing to 1.9 min.", "BoltzTraP2, band interpolation and Boltzmann transport, 3 runs (8 atoms, 8 bands): from 5 s (180 irreducible k-points) to 8 s (452 irreducible k-points) on 4 vCPUs (Intel Xeon), summing to 20 s.", "Together these used 31 vCPU-minutes."]}}